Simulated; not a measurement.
{"material": "Fm-3m CrN(100) on R-3m KHoS₂(10-14)", "family": "junctions of semiconductors and insulators", "design": {"substrate": "KHoS2", "film": "CrN", "fit": 1}, "method": "One abrupt interface between two stoichiometric slabs in vacuum, at 0 K, with the film strained to the substrate. Indices are on the axes of each space group's standard setting. Each crystal was relaxed beforehand in r²SCAN+rVV10 in VASP. The learned potential PET-MAD ranked its faces and endings, and with D3 chose the arrangement, and but for magnetic metals and some other magnets set the film's thinning and inner displacements and each slab's far face, which DFT holds as they are. r²SCAN+rVV10 in our DFT code (PAW, 480 eV, dipole correction) relaxed up to 6 Å on each side of the interface, and the same atoms of each slab alone, for up to three pairs of endings. The values are those of the pair with the highest work of separation less the cost of its two cuts, which is the potential's less what the bare slabs gain in DFT. Band edges are those of the unstrained bulk crystals in HSE06, plus any spin–orbit shift from r²SCAN in VASP, lined up by the atoms' potentials in each slab's middle, and followed to the interface along any field there.", "check_against_measurements": {"summary": "The valence offsets were compared with published measurements on 103 pairs, whatever face was measured, and the conduction offsets on 40, many of them derived from measured gaps. They were 0.91 and 0.93 eV off (root mean square). Half of the valence offsets were within 0.38 eV, but 19 missed by over 1 eV, and the worst by 3.9 eV. Sorted afterwards, those with a face that is said to be made neutral by a partly filled plane, or with a warning of a field, did no better than predicting no change, and those with a gap of over 6 eV were about 1.2 eV off. The work and the dipole are unchecked. About a fifth of the library was added after this comparison: most of its magnets, ordered alloys and semimetals, every crystal of over 24 atoms, and those with Pr, Nd or a noble gas.", "properties": {"valence offset": {"bar": "missed, with a mean error in a change of 0.92 eV, against a bar of 0.35 and 1.76 for predicting no change", "least_change_taken_as_resolved": "0.95 eV"}, "conduction offset": {"bar": "missed, with a mean error in a change of 0.70 eV, against a bar of 0.35 and 1.42 for predicting no change", "least_change_taken_as_resolved": "0.95 eV"}}}, "known_limit": "Where our DFT code holds a lanthanide's 4f shell in the core, it uses pslibrary's PAW files with an added f projector. That projector was set by agreement with VASP, so a repeat in VASP isn't wholly independent. Our DFT code often warns that a k-mesh, which is shifted off Γ, lacks the crystal's symmetry. For 107 bulk crystals with that warning, the HSE06 gaps were within 0.1 eV of VASP's. Its effect on the slabs is untested.", "warnings": ["Real CrN has another antiferromagnetic order than this one.", "HSE06 can miss a magnet's gap by over 1 eV. It makes those of iron(III)'s and chromium(III)'s oxides too wide, and those of manganese(II)'s compounds too narrow.", "The 4f electrons of Ho are held in the core, as for a trivalent atom, by pslibrary's PAW files with an added f projector that was set by agreement with VASP.", "Nothing tests how far the two crystals would react in time, or whether this interface could be grown. Other faces, endings or oxygen contents can give very different values."], "substrate": {"formula": "KHoS2", "space_group": "R-3m", "lattice_lengths_A": [4.0, 4.0, 21.816], "face": "(10-14)", "cells_in_the_ending": 1, "outer_planes_before_relaxing": "KHoS, S at 0.4 Å, KHoS at 3.0 Å", "on_the_relaxed_bare_face": "each element's outermost atom lies at a depth of 0.0 Å for K, 0.0 Å for S and 0.4 Å for Ho", "hse06_gap_eV": 3.18, "r2scan_rvv10_gap_without_spin_orbit_coupling_eV": 2.65, "spin_orbit_coupling_included": true, "bare_ionisation_energy_eV": 5.36, "bare_electron_affinity_eV": 2.18}, "film": {"formula": "CrN", "space_group": "Fm-3m", "lattice_lengths_A": [4.15, 4.15, 4.15], "face": "(100)", "cells_in_the_ending": 1, "outer_planes_before_relaxing": "Cr₂N₂, Cr₂N₂ at 2.1 Å", "on_the_relaxed_bare_face": "each element's outermost atom lies at a depth of 0.0 Å for N and 0.1 Å for Cr", "space_group_note": "The group is that without the spins. The cell was relaxed in a magnetic order of lower symmetry.", "note": "The lattice lengths are the unstrained crystal's, and the bare levels the strained film's.", "hse06_gap_eV": 1.62, "r2scan_rvv10_gap_without_spin_orbit_coupling_eV": 0.29, "spin_orbit_coupling_included": false, "bare_ionisation_energy_eV": 4.96, "bare_electron_affinity_eV": 3.35}, "fit": "4 cells of CrN(100) on 2 of KHoS₂(10-14), with [010] along [1-210], in 68.9 Å² and 232 atoms; the film is strained by +4.2% and −4.0% in the plane and −0.1% along its normal", "values": {"valence_offset_eV": 0.97, "conduction_offset_eV": -0.6, "work_of_separation_J_per_m2": 0.69, "shortest_distance_across_A": 2.54, "interface_dipole_eV": 0.57, "alignment": "straddling (type I), with the lower conduction edge in CrN and the higher valence edge in CrN"}, "standard_errors": {}, "definitions": {"valence_offset_eV": "The film's valence edge less the substrate's.", "conduction_offset_eV": "The film's conduction edge less the substrate's.", "work_of_separation_J_per_m2": "The energy to part the interface into two relaxed slabs, with the film still strained.", "shortest_distance_across_A": "The shortest distance between an atom of the substrate and one of the film.", "interface_dipole_eV": "How far joining raises the film's levels against the substrate's, from where a common vacuum level puts them."}, "search": ["the learned potential PET-MAD, with D3's dispersion, relaxed 32 placings, and has a work of separation of 0.53 J/m² for this one", "KHoS₂ ends, before relaxing and in one cell of its face, in KHoS, S at 0.4 Å, KHoS at 3.0 Å", "CrN ends, before relaxing and in one cell of its face, in Cr₂N₂, Cr₂N₂ at 2.1 Å", "the potential has no spin, and was given Y in place of Ho and Al in place of Cr", "in the search, magnetic CrN kept its bulk's structure throughout"], "other_endings": [], "bonding": "shortest distance across 2.54 Å (Cr–S, the film's atom first); contacts within 1.17 times their covalent radii and 0.7 Å of both atoms' shortest: Cr–S 2.9 per nm² at 2.54 Å, Cr–K 8.7 per nm² at 3.08–3.74 Å, N–K 2.9 per nm² at 3.12–3.13 Å, Cr–Ho 2.9 per nm² at 3.17 Å", "magnetism": ["bulk CrN is antiferromagnetic, with 2.8 µB on Cr, which came lowest from 3 collinear starts in VASP's r²SCAN before it was relaxed, by 23 meV for each magnetic atom; longer and non-collinear orders weren't tried, and the real crystal's may differ", "in our DFT code's spheres, which differ from VASP's, its magnetic atoms nearest the interface have 2.2 to 2.3 µB on Cr, against 2.3 µB on Cr at the bare face; inside the slab they have 2.3 µB on Cr", "CrN's cells are counted as magnetic ones, and its slab's moments needn't cancel", "with spins started as in the bulk, the joined cell has 0.0 µB, and its parts 0.0"], "moments_of_the_structures_atoms_bohr_magnetons": [0.0, 0.0, -0.0, 0.0, 0.0, 0.0, -0.0, 0.0, 0.0, 0.0, 0.0, 0.0, 0.0, -0.0, 0.0, -0.0, 0.0, 0.0, -0.0, -0.0, -0.0, 0.0, -0.0, 0.0, -0.01, 0.0, 0.01, 0.02, 0.0, 0.0, 0.0, -0.0, -0.0, 0.0, 0.0, -0.0, -0.0, 0.0, -0.0, -0.0, -0.0, 0.0, -0.0, 0.0, -0.0, -0.0, 0.0, 0.0, 0.0, -0.0, 0.0, -0.0, 0.01, -0.0, -0.01, -0.02, 2.35, -0.0, -2.35, 0.0, 2.29, 0.04, -2.29, -0.04, 2.3, -0.0, -2.3, 0.0, 2.3, -0.0, -2.3, 0.0, 2.3, 0.0, -2.3, -0.0, 2.3, -0.0, -2.3, -0.0, 2.3, 0.0, -2.3, 0.0, 2.3, -0.0, -2.3, -0.0, 2.3, -0.0, -2.29, 0.01, 2.25, -0.04, -2.21, 0.03, 2.34, 0.0, -2.15, 0.01, 2.35, -0.0, -2.35, 0.0, 2.29, 0.04, -2.29, -0.04, 2.3, -0.0, -2.3, 0.0, 2.3, -0.0, -2.3, 0.0, 2.3, 0.0, -2.3, -0.0, 2.3, 0.0, -2.3, 0.0, 2.3, -0.0, -2.3, -0.0, 2.3, 0.0, -2.3, -0.0, 2.29, -0.0, -2.3, 0.0, 2.24, -0.02, -2.25, 0.04, 2.15, -0.01, -2.34, 0.0, 2.35, -0.0, -2.35, 0.0, 2.29, 0.04, -2.29, -0.04, 2.3, -0.0, -2.3, 0.0, 2.3, -0.0, -2.3, 0.0, 2.3, 0.0, -2.3, -0.0, 2.3, -0.0, -2.3, -0.0, 2.3, 0.0, -2.3, -0.0, 2.3, 0.0, -2.3, -0.0, 2.3, -0.0, -2.29, 0.0, 2.27, -0.04, -2.24, 0.02, 2.34, -0.0, -2.19, 0.01, 2.35, -0.0, -2.35, 0.0, 2.29, 0.04, -2.29, -0.04, 2.3, -0.0, -2.3, 0.0, 2.3, -0.0, -2.3, 0.0, 2.3, 0.0, -2.3, -0.0, 2.3, 0.0, -2.3, 0.0, 2.3, 0.0, -2.3, -0.0, 2.3, 0.0, -2.3, 0.0, 2.29, -0.01, -2.3, 0.0, 2.21, -0.03, -2.27, 0.04, 2.19, -0.01, -2.34, -0.0], "structure": {"cell_A": [[7.999, 0.0, 0.0], [0.0, 8.615, 0.0], [0.0, 0.0, 56.0]], "symbols": "S K Ho S S K Ho S S K Ho S S K Ho S S K Ho S S K Ho S S K Ho S S K Ho S S K Ho S S K Ho S S K Ho S S K Ho S S K Ho S S K Ho S Cr N Cr N Cr N Cr N Cr N Cr N Cr N Cr N Cr N Cr N Cr N Cr N Cr N Cr N Cr N Cr N Cr N Cr N Cr N Cr N Cr N Cr N Cr N Cr N Cr N Cr N Cr N Cr N Cr N Cr N Cr N Cr N Cr N Cr N Cr N Cr N Cr N Cr N Cr N Cr N Cr N Cr N Cr N Cr N Cr N Cr N Cr N Cr N Cr N Cr N Cr N Cr N Cr N Cr N Cr N Cr N Cr N Cr N Cr N Cr N Cr N Cr N Cr N Cr N Cr N Cr N Cr N Cr N Cr N Cr N Cr N Cr N Cr N Cr N Cr N Cr N Cr N Cr N Cr N Cr N Cr N Cr N Cr N Cr N Cr N Cr N Cr N Cr N", "substrate_atoms": 56, "positions_from_the_learned_potential_A": [[2.0, 8.48, 7.18], [4.01, 6.0, 7.19], [4.0, 1.61, 7.57], [2.0, 3.52, 7.54], [4.0, 1.72, 10.22], [2.0, 7.89, 10.29], [2.0, 3.64, 10.29], [4.0, 5.49, 10.46], [2.0, 3.63, 13.07], [4.0, 1.19, 13.25], [4.0, 5.49, 13.25], [2.0, 7.36, 13.43], [4.0, 5.49, 15.99], [2.0, 3.04, 16.17], [2.0, 7.35, 16.17], [4.0, 0.6, 16.36], [2.0, 7.34, 18.91], [4.0, 4.9, 19.1], [4.0, 0.59, 19.1], [2.0, 2.46, 19.28], [4.0, 0.59, 21.88], [2.0, 6.8, 22.05], [2.0, 2.45, 22.05], [4.0, 4.36, 22.17], [2.0, 2.51, 24.78], [0.0, 0.13, 25.05], [4.0, 4.45, 24.83], [2.0, 6.17, 25.17], [6.0, 8.48, 7.18], [0.01, 6.0, 7.19], [0.0, 1.61, 7.57], [6.0, 3.52, 7.54], [0.0, 1.72, 10.22], [6.0, 7.89, 10.29], [6.0, 3.64, 10.29], [8.0, 5.49, 10.46], [6.0, 3.63, 13.07], [8.0, 1.19, 13.25], [8.0, 5.49, 13.25], [6.0, 7.36, 13.43], [8.0, 5.49, 15.99], [6.0, 3.04, 16.17], [6.0, 7.35, 16.17], [8.0, 0.6, 16.36], [6.0, 7.34, 18.91], [8.0, 4.9, 19.1], [8.0, 0.59, 19.1], [6.0, 2.46, 19.28], [8.0, 0.59, 21.88], [5.99, 6.79, 22.06], [6.0, 2.45, 22.05], [8.0, 4.36, 22.17], [6.0, 2.51, 24.78], [3.99, 0.12, 25.04], [8.0, 4.45, 24.83], [6.0, 6.17, 25.17], [5.29, 2.04, 48.82], [7.28, 2.04, 48.82], [7.28, 8.5, 48.82], [5.29, 4.19, 48.82], [7.36, 1.96, 46.75], [7.36, 8.42, 46.75], [5.36, 4.11, 46.75], [5.36, 1.96, 46.75], [7.43, 8.34, 44.68], [5.43, 4.03, 44.68], [5.43, 1.88, 44.68], [7.43, 1.88, 44.68], [5.5, 3.95, 42.61], [5.5, 1.8, 42.61], [7.5, 1.8, 42.61], [7.5, 8.26, 42.61], [5.57, 1.72, 40.54], [7.57, 1.72, 40.54], [7.57, 8.18, 40.54], [5.57, 3.88, 40.54], [7.65, 1.64, 38.47], [7.65, 8.11, 38.47], [5.65, 3.8, 38.47], [5.65, 1.64, 38.47], [7.72, 8.03, 36.4], [5.72, 3.72, 36.4], [5.72, 1.57, 36.4], [7.72, 1.57, 36.4], [5.79, 3.64, 34.33], [5.79, 1.49, 34.33], [7.79, 1.49, 34.33], [7.79, 7.95, 34.33], [5.86, 1.41, 32.26], [7.86, 1.41, 32.26], [7.86, 7.87, 32.26], [5.86, 3.56, 32.26], [7.94, 1.33, 30.19], [7.94, 7.79, 30.19], [5.94, 3.49, 30.19], [5.94, 1.33, 30.19], [6.01, 5.56, 28.12], [6.01, 3.41, 28.12], [0.01, 3.41, 28.12], [0.01, 1.26, 28.12], [3.29, 8.5, 48.82], [5.29, 8.5, 48.82], [5.29, 6.34, 48.82], [3.29, 2.04, 48.82], [5.36, 8.42, 46.75], [5.36, 6.26, 46.75], [3.36, 1.96, 46.75], [3.36, 8.42, 46.75], [5.43, 6.19, 44.68], [3.43, 1.88, 44.68], [3.43, 8.34, 44.68], [5.43, 8.34, 44.68], [3.5, 1.8, 42.61], [3.5, 8.26, 42.61], [5.5, 8.26, 42.61], [5.5, 6.11, 42.61], [3.58, 8.18, 40.54], [5.57, 8.18, 40.54], [5.57, 6.03, 40.54], [3.58, 1.72, 40.54], [5.65, 8.11, 38.47], [5.65, 5.95, 38.47], [3.65, 1.64, 38.47], [3.65, 8.11, 38.47], [5.72, 5.87, 36.4], [3.72, 1.57, 36.4], [3.72, 8.03, 36.4], [5.72, 8.03, 36.4], [3.79, 1.49, 34.33], [3.79, 7.95, 34.33], [5.79, 7.95, 34.33], [5.79, 5.8, 34.33], [3.86, 7.87, 32.26], [5.86, 7.87, 32.26], [5.86, 5.72, 32.26], [3.86, 1.41, 32.26], [5.94, 7.79, 30.19], [5.94, 5.64, 30.19], [3.94, 1.33, 30.19], [3.94, 7.79, 30.19], [4.01, 3.41, 28.12], [4.01, 1.26, 28.12], [6.01, 1.26, 28.12], [6.01, 7.72, 28.12], [1.29, 6.34, 48.82], [3.29, 6.34, 48.82], [3.29, 4.19, 48.82], [1.29, 8.5, 48.82], [3.36, 6.26, 46.75], [3.36, 4.11, 46.75], [1.36, 8.42, 46.75], [1.36, 6.26, 46.75], [3.43, 4.03, 44.68], [1.43, 8.34, 44.68], [1.43, 6.19, 44.68], [3.43, 6.19, 44.68], [1.5, 8.26, 42.61], [1.5, 6.11, 42.61], [3.5, 6.11, 42.61], [3.5, 3.95, 42.61], [1.58, 6.03, 40.54], [3.58, 6.03, 40.54], [3.58, 3.88, 40.54], [1.58, 8.18, 40.54], [3.65, 5.95, 38.47], [3.65, 3.8, 38.47], [1.65, 8.11, 38.47], [1.65, 5.95, 38.47], [3.72, 3.72, 36.4], [1.72, 8.03, 36.4], [1.72, 5.87, 36.4], [3.72, 5.87, 36.4], [1.79, 7.95, 34.33], [1.79, 5.8, 34.33], [3.79, 5.8, 34.33], [3.79, 3.64, 34.33], [1.86, 5.72, 32.26], [3.86, 5.72, 32.26], [3.86, 3.56, 32.26], [1.86, 7.87, 32.26], [3.94, 5.64, 30.19], [3.94, 3.49, 30.19], [1.94, 7.79, 30.19], [1.94, 5.64, 30.19], [2.01, 1.26, 28.12], [2.01, 7.72, 28.12], [4.01, 7.72, 28.12], [4.01, 5.56, 28.12], [7.28, 4.19, 48.82], [1.29, 4.19, 48.82], [1.29, 2.04, 48.82], [7.28, 6.34, 48.82], [1.36, 4.11, 46.75], [1.36, 1.96, 46.75], [7.36, 6.26, 46.75], [7.36, 4.11, 46.75], [1.43, 1.88, 44.68], [7.43, 6.19, 44.68], [7.43, 4.03, 44.68], [1.43, 4.03, 44.68], [7.5, 6.11, 42.61], [7.5, 3.95, 42.61], [1.5, 3.95, 42.61], [1.5, 1.8, 42.61], [7.57, 3.88, 40.54], [1.58, 3.88, 40.54], [1.58, 1.72, 40.54], [7.57, 6.03, 40.54], [1.65, 3.8, 38.47], [1.65, 1.64, 38.47], [7.65, 5.95, 38.47], [7.65, 3.8, 38.47], [1.72, 1.57, 36.4], [7.72, 5.87, 36.4], [7.72, 3.72, 36.4], [1.72, 3.72, 36.4], [7.79, 5.8, 34.33], [7.79, 3.64, 34.33], [1.79, 3.64, 34.33], [1.79, 1.49, 34.33], [7.86, 3.56, 32.26], [1.86, 3.56, 32.26], [1.86, 1.41, 32.26], [7.86, 5.72, 32.26], [1.94, 3.49, 30.19], [1.94, 1.33, 30.19], [7.94, 5.64, 30.19], [7.94, 3.49, 30.19], [0.01, 7.72, 28.12], [0.01, 5.56, 28.12], [2.01, 5.56, 28.12], [2.01, 3.41, 28.12]], "relaxed_positions_A": [[2.0, 8.48, 7.18], [4.01, 6.0, 7.19], [4.0, 1.61, 7.57], [2.0, 3.52, 7.54], [4.0, 1.72, 10.22], [2.0, 7.89, 10.29], [2.0, 3.64, 10.29], [4.0, 5.49, 10.46], [2.0, 3.63, 13.07], [4.0, 1.19, 13.25], [4.0, 5.49, 13.25], [2.0, 7.36, 13.43], [4.0, 5.49, 15.99], [2.0, 3.04, 16.17], [2.0, 7.35, 16.17], [4.0, 0.6, 16.36], [2.0, 7.34, 18.91], [4.0, 4.9, 19.1], [4.0, 0.59, 19.1], [2.0, 2.46, 19.28], [3.99, 0.54, 21.83], [1.99, 6.73, 22.07], [1.99, 2.39, 22.04], [3.99, 4.28, 22.23], [1.98, 2.34, 24.75], [-0.02, -0.01, 24.98], [3.98, 4.26, 24.9], [1.98, 6.01, 25.14], [6.0, 8.48, 7.18], [0.01, 6.0, 7.19], [0.0, 1.61, 7.57], [6.0, 3.52, 7.54], [0.0, 1.72, 10.22], [6.0, 7.89, 10.29], [6.0, 3.64, 10.29], [8.0, 5.49, 10.46], [6.0, 3.63, 13.07], [8.0, 1.19, 13.25], [8.0, 5.49, 13.25], [6.0, 7.36, 13.43], [8.0, 5.49, 15.99], [6.0, 3.04, 16.17], [6.0, 7.35, 16.17], [8.0, 0.6, 16.36], [6.0, 7.34, 18.91], [8.0, 4.9, 19.1], [8.0, 0.59, 19.1], [6.0, 2.46, 19.28], [7.99, 0.54, 21.83], [5.99, 6.73, 22.07], [5.99, 2.39, 22.04], [7.99, 4.28, 22.23], [5.98, 2.34, 24.75], [3.98, -0.01, 24.98], [7.98, 4.26, 24.9], [5.98, 6.01, 25.14], [5.31, 2.07, 48.48], [7.31, 2.07, 48.48], [7.31, 8.53, 48.48], [5.31, 4.23, 48.48], [7.38, 2.0, 46.41], [7.38, 8.46, 46.41], [5.38, 4.15, 46.41], [5.38, 2.0, 46.41], [7.46, 8.38, 44.34], [5.46, 4.07, 44.34], [5.46, 1.92, 44.34], [7.46, 1.92, 44.34], [5.53, 3.99, 42.27], [5.53, 1.84, 42.27], [7.53, 1.84, 42.27], [7.53, 8.3, 42.27], [5.6, 1.76, 40.2], [7.6, 1.76, 40.2], [7.6, 8.22, 40.2], [5.6, 3.91, 40.2], [7.67, 1.68, 38.13], [7.67, 8.14, 38.13], [5.67, 3.84, 38.13], [5.67, 1.68, 38.13], [7.75, 8.07, 36.06], [5.75, 3.76, 36.06], [5.75, 1.6, 36.06], [7.75, 1.6, 36.06], [5.82, 3.68, 33.99], [5.82, 1.53, 33.99], [7.82, 1.53, 33.99], [7.82, 7.99, 33.99], [5.89, 1.46, 31.92], [7.89, 1.46, 31.93], [7.9, 7.91, 31.94], [5.9, 3.61, 31.93], [7.97, 1.36, 29.87], [7.95, 7.87, 29.85], [5.98, 3.55, 29.85], [5.96, 1.4, 29.82], [6.02, 5.66, 27.66], [6.04, 3.48, 27.8], [0.04, 3.4, 27.95], [0.02, 1.32, 27.81], [3.31, 8.53, 48.48], [5.31, 8.53, 48.48], [5.31, 6.38, 48.48], [3.31, 2.07, 48.48], [5.38, 8.46, 46.41], [5.38, 6.3, 46.41], [3.38, 2.0, 46.41], [3.38, 8.46, 46.41], [5.46, 6.22, 44.34], [3.46, 1.92, 44.34], [3.46, 8.38, 44.34], [5.46, 8.38, 44.34], [3.53, 1.84, 42.27], [3.53, 8.3, 42.27], [5.53, 8.3, 42.27], [5.53, 6.15, 42.27], [3.6, 8.22, 40.2], [5.6, 8.22, 40.2], [5.6, 6.07, 40.2], [3.6, 1.76, 40.2], [5.67, 8.14, 38.13], [5.67, 5.99, 38.13], [3.67, 1.68, 38.13], [3.67, 8.14, 38.13], [5.75, 5.91, 36.06], [3.75, 1.6, 36.06], [3.75, 8.07, 36.06], [5.75, 8.07, 36.06], [3.82, 1.53, 33.99], [3.82, 7.99, 33.99], [5.82, 7.99, 33.99], [5.82, 5.83, 33.99], [3.9, 7.91, 31.94], [5.89, 7.92, 31.93], [5.89, 5.77, 31.9], [3.89, 1.46, 31.93], [5.97, 7.83, 29.85], [5.96, 5.7, 29.82], [3.97, 1.36, 29.87], [3.95, 7.87, 29.85], [4.04, 3.4, 27.95], [4.02, 1.32, 27.81], [6.02, 1.34, 27.8], [6.04, 7.81, 27.81], [1.31, 6.38, 48.48], [3.31, 6.38, 48.48], [3.31, 4.23, 48.48], [1.31, 8.53, 48.48], [3.38, 6.3, 46.41], [3.38, 4.15, 46.41], [1.38, 8.46, 46.41], [1.38, 6.3, 46.41], [3.46, 4.07, 44.34], [1.46, 8.38, 44.34], [1.46, 6.22, 44.34], [3.46, 6.22, 44.34], [1.53, 8.3, 42.27], [1.53, 6.15, 42.27], [3.53, 6.15, 42.27], [3.53, 3.99, 42.27], [1.6, 6.07, 40.2], [3.6, 6.07, 40.2], [3.6, 3.91, 40.2], [1.6, 8.22, 40.2], [3.67, 5.99, 38.13], [3.67, 3.84, 38.13], [1.67, 8.14, 38.13], [1.67, 5.99, 38.13], [3.75, 3.76, 36.06], [1.75, 8.07, 36.06], [1.75, 5.91, 36.06], [3.75, 5.91, 36.06], [1.82, 7.99, 33.99], [1.82, 5.83, 33.99], [3.82, 5.83, 33.99], [3.82, 3.68, 33.99], [1.89, 5.77, 31.9], [3.89, 5.77, 31.94], [3.9, 3.61, 31.95], [1.89, 7.92, 31.93], [3.97, 5.68, 29.83], [3.96, 3.58, 29.87], [1.97, 7.83, 29.85], [1.96, 5.7, 29.82], [2.02, 1.34, 27.8], [2.04, 7.81, 27.81], [4.05, 7.72, 27.93], [4.01, 5.61, 27.79], [7.31, 4.23, 48.48], [1.31, 4.23, 48.48], [1.31, 2.07, 48.48], [7.31, 6.38, 48.48], [1.38, 4.15, 46.41], [1.38, 2.0, 46.41], [7.38, 6.3, 46.41], [7.38, 4.15, 46.41], [1.46, 1.92, 44.34], [7.46, 6.22, 44.34], [7.46, 4.07, 44.34], [1.46, 4.07, 44.34], [7.53, 6.15, 42.27], [7.53, 3.99, 42.27], [1.53, 3.99, 42.27], [1.53, 1.84, 42.27], [7.6, 3.91, 40.2], [1.6, 3.91, 40.2], [1.6, 1.76, 40.2], [7.6, 6.07, 40.2], [1.67, 3.84, 38.13], [1.67, 1.68, 38.13], [7.67, 5.99, 38.13], [7.67, 3.84, 38.13], [1.75, 1.6, 36.06], [7.75, 5.91, 36.06], [7.75, 3.76, 36.06], [1.75, 3.76, 36.06], [7.82, 5.83, 33.99], [7.82, 3.68, 33.99], [1.82, 3.68, 33.99], [1.82, 1.53, 33.99], [7.9, 3.61, 31.95], [1.9, 3.61, 31.93], [1.89, 1.46, 31.92], [7.89, 5.77, 31.94], [1.98, 3.55, 29.85], [1.96, 1.4, 29.82], [7.97, 5.68, 29.83], [7.96, 3.58, 29.87], [0.05, 7.72, 27.93], [0.01, 5.61, 27.79], [2.02, 5.66, 27.66], [2.04, 3.48, 27.8]], "largest_force_eV_per_A": 0.074}, "run_times": ["structure search with the learned potential PET-MAD and D3 (232 atoms): 188 s on 16 vCPUs (Intel Xeon).", "r²SCAN+rVV10 potentials and edges of a bulk crystal in our DFT code, 2 runs (4 atoms): 5 to 6 s each on 16 vCPUs (AMD EPYC).", "HSE06 band edges of a bulk crystal in our DFT code (4 atoms): 18 s on 16 vCPUs (AMD EPYC).", "HSE06 band edges of a bulk crystal in our DFT code (4 atoms): 26 s on 16 vCPUs (Intel Xeon).", "r²SCAN+rVV10 relaxation of a slab in our DFT code, 4 runs (56 to 232 atoms): 63 to 3,608 s each on 16 vCPUs (Intel Xeon).", "r²SCAN+rVV10 single point of a slab in our DFT code (232 atoms): 363 s on 60 vCPUs (Intel Xeon).", "r²SCAN+rVV10 single point of a slab in our DFT code, 2 runs (56 to 176 atoms): 42 to 83 s each on 16 vCPUs (AMD EPYC)."]}